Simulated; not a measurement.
{"series": "The wires of PtAl2 (fluorite) along [110]", "what_changes": "the diameter, and with it the cross-section's shape and any surplus element", "about": "These values are gathered from the members' own records, and the series may have further members that aren't given here. A pair of members is compared in the methods that have both. The methods disagree on it if two put it in opposite orders, each by more than any stated margin, and it's otherwise too close to tell if one is within that margin. Signs are counted likewise. A percentage is null where the mean size is within the margin. Agreement between methods doesn't show that they're right.", "quantities": [{"quantity": "the ballistic conductance per area along [110], in 1/(fΩ m²)", "methods_and_checks": ["Plane-wave DFT in VASP, for perfect, free-standing cuts through the crystal, relaxed in r²SCAN in their shortest repeat, and scaled to each other method's lattice. PBEsol+SOC has spin–orbit coupling. Sizes are nominal. The ballistic conductance counts the open channels at 300 K, and isn't a resistivity. It hasn't been checked against measurements."], "members": [{"member": "0.46 nm, of Al3Pt", "note": "In r²SCAN two starts ended in different states of the spins. ", "r²SCAN": 1.88, "PBEsol": 1.88, "RPBE": 1.83, "PBEsol+SOC": 1.81}, {"member": "0.56 nm, of Al4Pt2", "note": "An atom moved by 0.6 Å from the ideal cut, so this has partly rebuilt itself, and may no longer have the named faces or the crystal's packing. In r²SCAN, PBEsol and RPBE the conductance changes by over half within 0.1 eV of the chemical potential, so a small error in the levels would move it much.", "r²SCAN": 1.14, "PBEsol": 1.12, "RPBE": 1.05, "PBEsol+SOC": 1.01}, {"member": "0.76 nm, of Al7Pt4", "note": "It has moments in r²SCAN, unlike the bulk in these runs. r²SCAN tends to overestimate a metal's moments, so they may be too large or spurious. Only r²SCAN's values are of a state with spin, as the other methods' final runs have none, which is part of their spread. In r²SCAN two starts ended in different states of the spins, and this is the lowest that we found. In PBEsol and RPBE the conductance changes by over half within 0.1 eV of the chemical potential, so a small error in the levels would move it much.", "r²SCAN": 0.516, "PBEsol": 0.591, "RPBE": 0.623, "PBEsol+SOC": 0.529}, {"member": "1.05 nm, of Al14Pt7", "note": "An atom moved by 2.2 Å from the ideal cut, so this has partly rebuilt itself, and may no longer have the named faces or the crystal's packing.", "r²SCAN": 0.52, "PBEsol": 0.578, "RPBE": 0.549, "PBEsol+SOC": 0.55}, {"member": "1.14 nm, of Al16Pt9", "r²SCAN": 0.641, "PBEsol": 0.639, "RPBE": 0.615, "PBEsol+SOC": 0.381}, {"member": "1.46 nm, of Al27Pt14", "r²SCAN": 0.417, "PBEsol": 0.421, "RPBE": 0.417, "PBEsol+SOC": 0.416}], "agreement": {"margin": 0.03, "all methods": {"on_each_member's_sign": {"agree": 6, "disagree": 0}, "on_each_pair's_order": {"agree": 11, "disagree": 3, "too_close_to_tell": 1}}, "PBEsol against r²SCAN": {"on_each_member's_sign": {"agree": 6, "disagree": 0}, "on_each_pair's_order": {"agree": 14, "disagree": 0, "too_close_to_tell": 1}, "mean_difference": 0.0192, "mean_absolute_difference_as_percent_of_the_mean_size": 3.1, "mean_absolute_difference_in_changes_between_members_as_percent_of_their_mean_size": 7.1}, "RPBE against r²SCAN": {"on_each_member's_sign": {"agree": 6, "disagree": 0}, "on_each_pair's_order": {"agree": 13, "disagree": 0, "too_close_to_tell": 2}, "mean_difference": -0.005, "mean_absolute_difference_as_percent_of_the_mean_size": 5.9, "mean_absolute_difference_in_changes_between_members_as_percent_of_their_mean_size": 13.4}, "PBEsol+SOC against r²SCAN": {"on_each_member's_sign": {"agree": 6, "disagree": 0}, "on_each_pair's_order": {"agree": 11, "disagree": 3, "too_close_to_tell": 1}, "mean_difference": -0.0697, "mean_absolute_difference_as_percent_of_the_mean_size": 9.9, "mean_absolute_difference_in_changes_between_members_as_percent_of_their_mean_size": 20.9}}}, {"quantity": "the excess energy over the bulk and any surplus element, for the nominal surface, in J/m²", "methods_and_checks": ["Plane-wave DFT in VASP, for perfect, free-standing cuts through the crystal, relaxed in r²SCAN in their shortest repeat, and scaled to each other method's lattice. PBEsol+SOC has spin–orbit coupling. Sizes are nominal. The ballistic conductance counts the open channels at 300 K, and isn't a resistivity. It hasn't been checked against measurements."], "members": [{"member": "0.46 nm, of Al3Pt", "note": "In r²SCAN two starts ended in different states of the spins. ", "r²SCAN": 1.59, "PBEsol": 1.61, "RPBE": 1.28}, {"member": "0.56 nm, of Al4Pt2", "note": "An atom moved by 0.6 Å from the ideal cut, so this has partly rebuilt itself, and may no longer have the named faces or the crystal's packing. In r²SCAN, PBEsol and RPBE the conductance changes by over half within 0.1 eV of the chemical potential, so a small error in the levels would move it much.", "r²SCAN": 1.8, "PBEsol": 1.83, "RPBE": 1.42}, {"member": "0.76 nm, of Al7Pt4", "note": "It has moments in r²SCAN, unlike the bulk in these runs. r²SCAN tends to overestimate a metal's moments, so they may be too large or spurious. Only r²SCAN's values are of a state with spin, as the other methods' final runs have none, which is part of their spread. In r²SCAN two starts ended in different states of the spins, and this is the lowest that we found. In PBEsol and RPBE the conductance changes by over half within 0.1 eV of the chemical potential, so a small error in the levels would move it much.", "r²SCAN": 1.41, "PBEsol": 1.45, "RPBE": 1.09}, {"member": "1.05 nm, of Al14Pt7", "note": "An atom moved by 2.2 Å from the ideal cut, so this has partly rebuilt itself, and may no longer have the named faces or the crystal's packing.", "r²SCAN": 1.49, "PBEsol": 1.51, "RPBE": 1.19}, {"member": "1.14 nm, of Al16Pt9", "r²SCAN": 1.31, "PBEsol": 1.36, "RPBE": 1.0}, {"member": "1.46 nm, of Al27Pt14", "r²SCAN": 1.44, "PBEsol": 1.48, "RPBE": 1.14}], "agreement": {"margin": 0.03, "all methods": {"on_each_member's_sign": {"agree": 6, "disagree": 0}, "on_each_pair's_order": {"agree": 13, "disagree": 0, "too_close_to_tell": 2}}, "PBEsol against r²SCAN": {"on_each_member's_sign": {"agree": 6, "disagree": 0}, "on_each_pair's_order": {"agree": 13, "disagree": 0, "too_close_to_tell": 2}, "mean_difference": 0.0333, "mean_absolute_difference_as_percent_of_the_mean_size": 2.2, "mean_absolute_difference_in_changes_between_members_as_percent_of_their_mean_size": 7.2}, "RPBE against r²SCAN": {"on_each_member's_sign": {"agree": 6, "disagree": 0}, "on_each_pair's_order": {"agree": 14, "disagree": 0, "too_close_to_tell": 1}, "mean_difference": -0.32, "mean_absolute_difference_as_percent_of_the_mean_size": 21.2, "mean_absolute_difference_in_changes_between_members_as_percent_of_their_mean_size": 15.1}}}]}